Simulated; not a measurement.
{"series": "Ordered monolayers: R–COOH → RCOO* + H*; bare β-Ga₂O₃(010), rebuilt into ridges; 4.37 molecules per nm²", "what_changes": "the tail", "about": "These values are gathered from the members' own records, and the series may have further members that aren't given here. A pair of members is compared in the methods that have both. The methods disagree on it if two put it in opposite orders, each by more than any stated margin, and it's otherwise too close to tell if one is within that margin. Signs are counted likewise. A percentage is null where the mean size is within the margin. Agreement between methods doesn't show that they're right.", "quantities": [{"quantity": "the energy of the equation, per molecule, in eV", "methods_and_checks": ["Plane-wave PAW DFT in VASP 6.6.1, at 0 K with no vibrations. rev-vdW-DF2 relaxed the structures, and r²SCAN+rVV10, optB88-vdW and BEEF-vdW are single points on those. These calculations missed our marks against measured monolayers, as their changes of work function are off by 69 to 87%, mostly too negative, and their energies are unchecked. A second, harder search of 55 random layers found a packing over 0.1 eV lower for 3 of them, by up to 0.3 eV (16%). It moved their changes of work function, which depend strongly on the packing, by about 0.14 eV (12%) on average, and by up to 1.6 eV."], "members": [{"member": "R = butyl", "note": "One of the face's O has moved by 3.3 Å under the layer, and the values include that change of the face.", "rev-vdW-DF2": -2.17, "r²SCAN+rVV10": -2.53, "optB88-vdW": -2.43}, {"member": "R = phenyl"}, {"member": "R = octyl", "note": "One of the face's O has moved by 3.3 Å under the layer, and the values include that change of the face.", "r²SCAN+rVV10": -2.8}, {"member": "R = dodecyl", "optB88-vdW": -3.31}, {"member": "R = octadecyl", "note": "One of the face's O has moved by 3.2 Å under the layer, and the values include that change of the face.", "rev-vdW-DF2": -3.29, "r²SCAN+rVV10": -3.58, "optB88-vdW": -4.03}]}, {"quantity": "the change of work function, in eV", "methods_and_checks": ["Plane-wave PAW DFT in VASP 6.6.1, at 0 K with no vibrations. rev-vdW-DF2 relaxed the structures, and r²SCAN+rVV10, optB88-vdW and BEEF-vdW are single points on those. These calculations missed our marks against measured monolayers, as their changes of work function are off by 69 to 87%, mostly too negative, and their energies are unchecked. A second, harder search of 55 random layers found a packing over 0.1 eV lower for 3 of them, by up to 0.3 eV (16%). It moved their changes of work function, which depend strongly on the packing, by about 0.14 eV (12%) on average, and by up to 1.6 eV."], "members": [{"member": "R = butyl", "note": "One of the face's O has moved by 3.3 Å under the layer, and the values include that change of the face.", "rev-vdW-DF2": -2.86, "r²SCAN+rVV10": -2.95, "optB88-vdW": -2.87, "BEEF-vdW": -2.85}, {"member": "R = phenyl"}, {"member": "R = octyl", "note": "One of the face's O has moved by 3.3 Å under the layer, and the values include that change of the face.", "rev-vdW-DF2": -2.84, "r²SCAN+rVV10": -2.92, "optB88-vdW": -2.84, "BEEF-vdW": -2.82}, {"member": "R = dodecyl"}, {"member": "R = octadecyl", "note": "One of the face's O has moved by 3.2 Å under the layer, and the values include that change of the face."}]}]}